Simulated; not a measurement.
{"series": "Selective deposition: SiH(NMe₂)₃ [tris(dimethylamino)silane] on a layer of BuSH [butanethiol] on each surface", "what_changes": "the surface", "about": "These values are gathered from the members' own records, and the series may have further members that aren't given here. A pair of members is compared in the methods that have both. The methods disagree on it if two put it in opposite orders, each by more than any stated margin, and it's otherwise too close to tell if one is within that margin. Signs are counted likewise. A percentage is null where the mean size is within the margin. Agreement between methods doesn't show that they're right.", "quantities": [{"quantity": "the whole precursor's adsorption energy on the full layer, in eV", "methods_and_checks": ["Plane-wave PAW DFT on slabs in the DFT code. Learned potentials proposed the structures, r²SCAN+rVV10 converged them, and any other method is a single point on those. Energies have no zero-point terms. Each member has the fastest of its searched reactions, by transition-state theory at 250 °C and 10 Pa, so the sort can change along the series. A product can fall back until its by-product leaves, or until a further step uses it up, which is assumed to take a second. An H atom that splits off an arriving molecule on a metal is assumed not to return. The layer is one packing in a small periodic cell, on an ideal slab, and a missing molecule repeats in every cell. A real layer has a range of gaps, and boundaries and dirt, and can spread aside to make room. A co-reactant can also change it, as by hydrolysing a silane's remaining ligands. So these numbers don't say whether a real film grows. No barrier in a layer has been checked against a measurement. Forty cases on layers were searched again, from another seed and with twice the effort. In r²SCAN+rVV10, 76 bound states moved by 0.06 eV on average (5% of the binding), and three were lower by 0.2 to 0.9 eV. 126 reactions' tops moved by 0.15 eV (13% of their mean distance from the gas's level): 12 were lower by 0.2 to 1.3 eV, and 14 higher by 0.2 to 1.0. So the fastest rate at 250 °C moved over a hundredfold on 17 of 75 faces. Both searches share their potentials and their rules for sites, and can miss the same path. These are calculated steps on ideal slabs, and no forecast of whether or where a film grows, even where the methods agree. A rule that we built on such steps called 22 of 50 published cases of selective deposition rightly (44%), where always saying “no selectivity” gets 25."], "members": [{"member": "bare Ru(0001)", "r²SCAN+rVV10": -0.54, "rev-vdW-DF2": -0.46, "optB88-vdW": -0.72}]}, {"quantity": "the energy of the fastest reaction's top on the full layer, from the reactants, in eV"}, {"quantity": "the whole precursor's adsorption energy on the layer with one molecule missing, in eV", "methods_and_checks": ["Plane-wave PAW DFT on slabs in the DFT code. Learned potentials proposed the structures, r²SCAN+rVV10 converged them, and any other method is a single point on those. Energies have no zero-point terms. Each member has the fastest of its searched reactions, by transition-state theory at 250 °C and 10 Pa, so the sort can change along the series. A product can fall back until its by-product leaves, or until a further step uses it up, which is assumed to take a second. An H atom that splits off an arriving molecule on a metal is assumed not to return. The layer is one packing in a small periodic cell, on an ideal slab, and a missing molecule repeats in every cell. A real layer has a range of gaps, and boundaries and dirt, and can spread aside to make room. A co-reactant can also change it, as by hydrolysing a silane's remaining ligands. So these numbers don't say whether a real film grows. No barrier in a layer has been checked against a measurement. Forty cases on layers were searched again, from another seed and with twice the effort. In r²SCAN+rVV10, 76 bound states moved by 0.06 eV on average (5% of the binding), and three were lower by 0.2 to 0.9 eV. 126 reactions' tops moved by 0.15 eV (13% of their mean distance from the gas's level): 12 were lower by 0.2 to 1.3 eV, and 14 higher by 0.2 to 1.0. So the fastest rate at 250 °C moved over a hundredfold on 17 of 75 faces. Both searches share their potentials and their rules for sites, and can miss the same path. These are calculated steps on ideal slabs, and no forecast of whether or where a film grows, even where the methods agree. A rule that we built on such steps called 22 of 50 published cases of selective deposition rightly (44%), where always saying “no selectivity” gets 25."], "members": [{"member": "bare Ru(0001)", "r²SCAN+rVV10": -0.6, "rev-vdW-DF2": -0.53, "optB88-vdW": -0.82}]}, {"quantity": "the energy of the fastest reaction's top on the layer with one molecule missing, from the reactants, in eV"}]}